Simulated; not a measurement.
{"property": "cleavage", "host": "ZnS", "host_structure": "zinc-blende", "plane": "(1 1 1)", "series": ["The cleavage of zinc-blende ZnS", "The cleavage of zinc-blende crystals on (1 1 1)"], "definition": "The work of separation is the energy to part the crystal at a cut, per unit area, and so is the sum of the two new faces' energies. The rigid one moves the two sides apart with no atom relaxed, and the traction is its slope with the opening. The cut is the one with the lowest relaxed work that was found in the plane's own cell, and the lowest work also counts any wider cell that was searched. Griffith's toughness is the stress intensity at which a sharp mode-I crack on this plane releases the lowest work, by anisotropic elasticity in plane strain. It is given as a range over the directions of the crack's front. It leaves out lattice trapping and plastic flow, so a ductile metal's real toughness is far higher. The z axis is the plane's normal, so a slab's upper face is (1 1 1).", "method": "r²SCAN in VASP 6.6.1 (a patched build), on 12 atoms that are 18.7 Å thick, in a cell of 3.81 × 3.81 Å at 60°, with about 12.5 Å of vacuum once they're apart. The learned potential PET-MAD ranked 3 cuts of the plane's own cell, and searched the lowest for other forms, in 62 relaxations from shakes and bursts of heat. It searched 1 doubled cell and the 2×2 one likewise, for reconstructions and stepped cuts, in 3540 more. r²SCAN then relaxed the starts that are listed, and every value and structure here is DFT's. No atom was added or removed, and a reconstruction of a longer period would be missed. Proposed forms in which a layer peels off were left out, since in a metastable crystal they begin another phase. So were clean faces on which the search's heat or hard shakes had put an atom on another element's site, or sunk one metal below another, which takes diffusion. The slab's middle, with 4 of its atoms, was held as in the crystal. The rest was relaxed on 36 k-points, and the energy is on 100 k-points, with Gaussian smearing of 0.1 eV and, where its faces differ, a dipole correction. A relaxation had that only if the slab has a gap and its two vacuum levels differ by over 1 eV. The closed cell has the same points in the plane, and its cut was opened by lengthening its third vector, with fewer points along that as it opens. All values are from plane waves to 600 eV and the PAW datasets Zn_GW and S_h. Stresses were corrected for the basis's Pulay stress. Moments, parallel on each face, were tried on the atoms that lose bonds, in the rigid cut and in any low slab with a gap under 0.6 eV. A magnetic state is given if it's over 4 meV lower, so where moments are just setting in, a traction can be too high by a few per cent of the peak. PBEsol and r²SCAN+rVV10 repeated the key energies, and the traction at r²SCAN's peak, as single points on its structures, strained to their own lattices, but for r²SCAN+rVV10, which is on r²SCAN's. HSE06 repeated the relaxed work on the unstrained structures and 16 k-points, with r²SCAN's change to the finer mesh added. The other functionals had the starting moments of r²SCAN's magnetic states, and tried no others. Bader's charges are from critic2. Neighbours are listed out to 2.85 Å, or to 1.22 times the nearest one's distance if that is more, and gaps are those on the k-mesh. There is no spin–orbit coupling, zero-point motion or temperature.", "known_errors": "On the cases calculated so far, the main method missed its check against published measurements, most of them taken from abstracts or at second hand: Griffith's toughness was off by 31% (0.18 MPa√m) at the median of 37 measured planes of brittle crystals, and too low in 25, and the order was right in 92% of the pairs whose measurements differ by over 30%. The plane of lowest toughness was one that is seen to cleave most readily in 36 of 47 crystals. In a sample of planes, a finer k-mesh or a thicker slab moved the work by under 1%, but by 3% where a face reconstructs deeply. Single points in a second code, our DFT code, on the same structures gave most works within 2%, and all within about 4%. With dispersion a slab still attracts its images: twice the vacuum raised such functionals' works by up to 0.013 J/m², which is 3% of a layered crystal's. A harder search of the wider cells was then added wherever a wider form competes, except in metallic elements, but such a plane may have a still lower one. The traction is that of the cut of the lowest rigid work, and on the learned potential another cut's peak is over 10% lower in 4% of planes.", "doubts": ["Some of these results are doubtful; see the notes after them."], "rigid_work_of_separation_J_per_m2": {"r2SCAN": 3.25, "PBEsol": 3.05, "r2SCAN+rVV10": 3.54}, "relaxed_work_of_separation_J_per_m2": {"r2SCAN": 3.17, "PBEsol": 2.96, "r2SCAN+rVV10": 3.43, "HSE06": 3.22}, "relaxed_work_of_separation_in_a_wider_cell_J_per_m2": {"r2SCAN": 1.547, "PBEsol": 1.472, "r2SCAN+rVV10": 1.811, "HSE06": 1.411}, "agreement_on_the_lowest_work": "The methods span 0.4 J/m², or 26% of their mean size.", "peak_traction_GPa": {"r2SCAN": 17.1, "PBEsol": 16.8, "r2SCAN+rVV10": 17.9}, "agreement_on_the_traction": "The methods span 1.1 GPa, or 6% of their mean size.", "opening_at_the_peak_r2SCAN_ang": 0.6, "Griffith_toughness_r2SCAN_MPa_sqrt_m": [0.405, 0.411], "stiffness_along_the_normal_r2SCAN_GPa": 147, "cut": {"bonds_broken_in_the_cell": "1 Zn–S of 2.34 Å", "outermost_atoms": "1 Zn on the upper face and 1 S on the lower", "gap_between_its_atomic_planes_ang": 2.34, "bonds_broken_per_nm2": 7.9, "rigid_work_per_broken_bond_r2SCAN_eV": 2.56}, "perfect_crystal_r2SCAN": {"space_group": "F-43m (216)", "conventional_cell_to_which_the_indices_refer": {"a_ang": 5.393}, "gap_eV": 2.69, "atoms": [{"element": "S", "neighbours_ang": "4 Zn at 2.335", "bader_charge_e": -0.94}, {"element": "Zn", "neighbours_ang": "4 S at 2.335", "bader_charge_e": 0.94}]}, "rigid_opening_r2SCAN": {"columns": ["opening_ang", "energy_J_per_m2", "traction_GPa", "gap_eV", "largest_moment_muB"], "rows": ["0 | 0.0 | 0.01 | 2.69 | –", "0.15 | 0.081 | 9.42 | 2.56 | –", "0.3 | 0.265 | 14.2 | 2.31 | –", "0.45 | 0.498 | 16.4 | 1.98 | –", "0.6 | 0.751 | 17.1 | 1.62 | –", "0.8 | 1.087 | 16.6 | 1.13 | –", "1.05 | 1.48 | 14.9 | 0.57 | –", "1.4 | 1.951 | 11.9 | 0.0 | –", "1.9 | 2.433 | 7.24 | 0.0 | –", "2.6 | 2.789 | 3.41 | 0.0 | –", "3.6 | 3.005 | 1.18 | 0.0 | –", "apart | 3.253 | – | 0.0 | 0.08"]}, "starts_on_the_coarser_mesh_r2SCAN": [{"start": "the rigid cut", "work_J_per_m2": 3.17, "ended": "as the one given"}, {"start": "a shake of the best", "work_J_per_m2": 3.17}, {"start": "the potential's lowest", "cells": 4, "cut": "another, which is stepped", "work_J_per_m2": 1.55, "ended": "as the one given"}, {"start": "the potential's lowest", "cells": 4, "cut": "another, which is stepped", "work_J_per_m2": 1.86}, {"start": "the potential's lowest", "cells": 4, "work_J_per_m2": 2.53}, {"start": "a shake of the best", "cells": 4, "cut": "another, which is stepped", "work_J_per_m2": 1.55}], "relaxed_slab_r2SCAN": {"slab_gap_eV": 0.0, "work_function_eV": {"upper_face": 3.01, "lower_face": 7.45}, "outermost_atoms_of_the_upper_face": [{"element": "Zn", "depth_ang": 0.0, "moved_outwards_ang": -0.08, "moved_sideways_ang": 0.0, "neighbours_ang": "3 S at 2.277", "bader_charge_e": 0.77}, {"element": "S", "depth_ang": 0.58, "moved_outwards_ang": 0.11, "moved_sideways_ang": 0.0, "neighbours_ang": "3 Zn at 2.277, 1 Zn at 2.459", "bader_charge_e": -0.93}], "outermost_atoms_of_the_lower_face": [{"element": "S", "depth_ang": 0.0, "moved_outwards_ang": 0.05, "moved_sideways_ang": 0.0, "neighbours_ang": "3 Zn at 2.320", "bader_charge_e": -0.77}, {"element": "Zn", "depth_ang": 0.73, "moved_outwards_ang": 0.1, "moved_sideways_ang": 0.0, "neighbours_ang": "3 S at 2.320, 1 S at 2.434", "bader_charge_e": 0.93}], "structure": {"cell_ang": [[3.813, 0.0, 0.0], [1.907, 3.302, 0.0], [0.0, 0.0, 28.8]], "atoms_ang": ["S 1.907 1.101 6.196", "Zn 3.813 2.202 6.926", "S 3.813 2.202 9.361", "Zn 5.720 3.302 10.056", "S 5.720 3.302 12.477", "Zn 7.627 4.403 13.256", "S 7.627 4.403 15.591", "Zn 9.533 5.504 16.369", "S 9.533 5.504 18.776", "Zn 11.440 6.605 19.473", "S 11.440 6.605 21.932", "Zn 13.347 7.706 22.514"]}}, "slab_in_the_wider_cell_r2SCAN": {"cell": "7.63 × 7.63 Å at 60°", "sort": "a stepped cut, which shares the atoms otherwise between the sides", "slab_gap_eV": 1.79, "ionisation_energy_of_the_highest_filled_level_which_may_be_a_surface_state_eV": {"upper_face": 5.52, "lower_face": 5.72}, "outermost_atoms_of_the_upper_face": [{"element": "Zn", "depth_ang": 0.0, "neighbours_ang": "2 S at 2.225, 1 S at 2.344", "bader_charge_e": 0.88}, {"element": "S", "depth_ang": 0.1, "neighbours_ang": "2 Zn at 2.225, 1 Zn at 2.339", "bader_charge_e": -0.85}, {"element": "S", "depth_ang": 0.15, "neighbours_ang": "3 Zn at 2.343, 1 Zn at 2.392", "bader_charge_e": -0.95}, {"element": "Zn", "depth_ang": 2.44, "neighbours_ang": "3 S at 2.340, 1 S at 2.364", "bader_charge_e": 0.93}], "outermost_atoms_of_the_lower_face": [{"element": "Zn", "depth_ang": 0.0, "neighbours_ang": "3 S at 2.275", "bader_charge_e": 0.94}, {"element": "S", "depth_ang": 0.74, "neighbours_ang": "3 Zn at 2.265", "bader_charge_e": -0.89}, {"element": "S", "depth_ang": 0.81, "neighbours_ang": "1 Zn at 2.275, 1 Zn at 2.367, 2 Zn at 2.427", "bader_charge_e": -0.97}, {"element": "Zn", "depth_ang": 1.45, "neighbours_ang": "3 S at 2.367, 1 S at 2.386", "bader_charge_e": 1.01}, {"element": "Zn", "depth_ang": 1.71, "neighbours_ang": "1 S at 2.265, 1 S at 2.310, 2 S at 2.426", "bader_charge_e": 0.92}], "structure": {"cell_ang": [[7.627, 0.0, 0.0], [3.813, 6.605, 0.0], [0.0, 0.0, 31.2]], "atoms_ang": ["Zn 1.907 3.321 7.731", "Zn 5.720 5.524 9.186", "Zn 7.489 2.145 9.444", "Zn 9.533 5.682 9.444", "S 1.907 1.196 8.543", "S 3.748 4.386 8.540", "S 5.720 1.121 8.467", "S 7.692 4.386 8.540", "Zn 3.951 2.145 9.444", "Zn 7.608 6.606 12.477", "Zn 9.533 3.314 12.481", "Zn 11.459 6.606 12.477", "S 3.816 2.211 11.749", "S 5.720 5.516 11.572", "S 7.624 2.211 11.749", "S 9.533 5.520 11.749", "Zn 5.720 3.335 12.477", "Zn 9.533 7.706 15.591", "Zn 11.440 4.403 15.591", "Zn 13.347 7.706 15.591", "S 5.720 3.302 14.812", "S 7.627 6.605 14.812", "S 9.533 3.302 14.812", "S 11.440 6.605 14.812", "Zn 7.627 4.403 15.591", "Zn 11.441 8.807 18.694", "Zn 13.347 5.503 18.695", "Zn 15.253 8.807 18.694", "S 7.627 4.403 17.926", "S 9.533 7.706 17.926", "S 11.440 4.403 17.926", "S 13.347 7.706 17.926", "Zn 9.533 5.502 18.729", "Zn 13.347 9.878 21.860", "Zn 15.233 6.611 21.861", "Zn 17.160 9.902 21.761", "S 9.533 5.499 21.062", "S 11.444 8.799 21.028", "S 13.347 5.504 21.028", "S 15.250 8.799 21.028", "Zn 11.460 6.611 21.861", "Zn 15.135 11.071 24.297", "Zn 17.160 7.562 24.298", "Zn 19.185 11.071 24.297", "S 11.571 6.674 24.197", "S 13.347 9.751 24.196", "S 15.123 6.674 24.197", "S 17.160 9.901 24.152"]}}, "notes_on_the_results": {"doubts": ["From either of two starts, a single point for PBEsol's value kept under half the moments of the state that it repeats, so it may be another magnetic state's.", "From either of two starts, a single point for r²SCAN+rVV10's value kept under half the moments of the state that it repeats, so it may be another magnetic state's.", "The narrow slab's relaxation reaches its held middle, whose bonds changed by up to 3.7% and whose forces reach 0.7 eV/Å. So a thicker slab may give a lower work.", "The narrow slab relaxed without the dipole correction, though its faces' levels differ by 4.4 eV. With it its ions would move a little, and those levels with them.", "The cut's two faces differ, and charge or a field can pass between them through so thin a slab. The work may then depend on its thickness. The rigid cut has no gap, as is usual for a polar cut, whose work may be much lower with a stepped cut in a larger cell than was searched."]}, "run_times": ["r²SCAN relaxation of the crystal, in VASP (2 atoms): 142 s on 16 vCPUs (AMD EPYC).", "a search of cuts and their faces on the learned potential PET-MAD (12 atoms): 134 s on 16 vCPUs (AMD EPYC).", "r²SCAN relaxation of a slab, in VASP (12 atoms): 356 s on 16 vCPUs (AMD EPYC).", "r²SCAN trial of moments, in VASP (12 atoms): 389 s on 16 vCPUs (AMD EPYC).", "r²SCAN relaxation of a slab, from a shake, in VASP (12 atoms): 1,377 s on 16 vCPUs (AMD EPYC).", "r²SCAN single point of the closed cell, in VASP, 2 runs (12 atoms): 24 to 97 s each on 16 vCPUs (AMD EPYC, Intel Xeon).", "r²SCAN single point of a slab, in VASP, 3 runs (12 atoms): 169 to 734 s each on 16 vCPUs (AMD EPYC, Intel Xeon).", "r²SCAN single point of a partly opened cut, in VASP, 10 runs (12 atoms): 141 to 743 s each on 16 vCPUs (AMD EPYC, Intel Xeon).", "PBEsol relaxation of the crystal, in VASP (2 atoms): 24 s on 16 vCPUs (AMD EPYC).", "PBEsol single point of the closed cell, in VASP (12 atoms): 58 s on 16 vCPUs (AMD EPYC).", "PBEsol single point of a slab, in VASP, 3 runs (12 atoms): 248 to 412 s each on 16 vCPUs (AMD EPYC).", "PBEsol single point of a partly opened cut, in VASP (12 atoms): 76 s on 16 vCPUs (AMD EPYC).", "r²SCAN+rVV10 single point of the closed cell, in VASP (12 atoms): 121 s on 16 vCPUs (AMD EPYC).", "r²SCAN+rVV10 single point of a slab, in VASP, 3 runs (12 atoms): 573 to 1,289 s each on 16 vCPUs (AMD EPYC, Intel Xeon).", "r²SCAN+rVV10 single point of a partly opened cut, in VASP (12 atoms): 233 s on 16 vCPUs (AMD EPYC).", "HSE06 single point of the closed cell, in VASP (12 atoms): 387 s on 32 vCPUs (AMD EPYC).", "HSE06 single point of a slab, in VASP, 3 runs (12 to 48 atoms): 1,281 to 8,737 s each on 32 vCPUs (AMD EPYC, Intel Xeon).", "a search of faces in a wider cell on the learned potential PET-MAD, 5 runs (24 to 48 atoms): 971 to 6,663 s each on 16 vCPUs (AMD EPYC).", "r²SCAN relaxation of a slab, in VASP, 4 runs (48 atoms): 501 to 2,974 s each on 32 vCPUs (AMD EPYC).", "r²SCAN relaxation of a slab, from a shake, in VASP (48 atoms): 7,200 s on 32 vCPUs (Intel Xeon).", "r²SCAN single point of a slab, in VASP, 4 runs (48 atoms): 419 to 1,863 s each on 32 vCPUs (AMD EPYC).", "PBEsol single point of a slab, in VASP, 2 runs (48 atoms): 877 to 996 s each on 32 vCPUs (AMD EPYC).", "r²SCAN+rVV10 single point of a slab, in VASP, 2 runs (48 atoms): 1,161 to 2,215 s each on 32 vCPUs (AMD EPYC).", "r²SCAN phonons and stiffness of the unstrained crystal, in VASP (32 atoms): 3,180 s on 32 vCPUs (AMD EPYC)."]}